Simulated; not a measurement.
{"material": "Pm-3m RbHgF₃(110) on F-43m SiC(110)", "family": "junctions of semiconductors and insulators", "design": {"substrate": "SiC", "film": "RbHgF3", "fit": 1}, "method": "One abrupt interface between two stoichiometric slabs in vacuum, at 0 K, with the film strained to the substrate. Indices are on the axes of each space group's standard setting. Each crystal was relaxed beforehand in r²SCAN+rVV10 in VASP. The learned potential PET-MAD ranked its faces and endings, and with D3 chose the arrangement, and but for magnetic metals and some other magnets set the film's thinning and inner displacements and each slab's far face, which DFT holds as they are. r²SCAN+rVV10 in our DFT code (PAW, 480 eV, dipole correction) relaxed up to 6 Å on each side of the interface, and the same atoms of each slab alone, for up to three pairs of endings. The values are those of the pair with the highest work of separation less the cost of its two cuts, which is the potential's less what the bare slabs gain in DFT. Band edges are those of the unstrained bulk crystals in HSE06, plus any spin–orbit shift from r²SCAN in VASP, lined up by the atoms' potentials in each slab's middle, and followed to the interface along any field there.", "check_against_measurements": {"summary": "The valence offsets were compared with published measurements on 103 pairs, whatever face was measured, and the conduction offsets on 40, many of them derived from measured gaps. They were 0.91 and 0.93 eV off (root mean square). Half of the valence offsets were within 0.38 eV, but 19 missed by over 1 eV, and the worst by 3.9 eV. Sorted afterwards, those with a face that is said to be made neutral by a partly filled plane, or with a warning of a field, did no better than predicting no change, and those with a gap of over 6 eV were about 1.2 eV off. The work and the dipole are unchecked. About a fifth of the library was added after this comparison: most of its magnets, ordered alloys and semimetals, every crystal of over 24 atoms, and those with Pr, Nd or a noble gas.", "properties": {"valence offset": {"bar": "missed, with a mean error in a change of 0.92 eV, against a bar of 0.35 and 1.76 for predicting no change", "least_change_taken_as_resolved": "0.95 eV"}, "conduction offset": {"bar": "missed, with a mean error in a change of 0.70 eV, against a bar of 0.35 and 1.42 for predicting no change", "least_change_taken_as_resolved": "0.95 eV"}}}, "known_limit": "Our DFT code often warns that a k-mesh, which is shifted off Γ, lacks the crystal's symmetry. For 107 bulk crystals with that warning, the HSE06 gaps were within 0.1 eV of VASP's. Its effect on the slabs is untested.", "warnings": ["Nothing tests how far the two crystals would react in time, or whether this interface could be grown. Other faces, endings or oxygen contents can give very different values."], "caution": "Some of these results are doubtful; see the notes after them.", "substrate": {"formula": "SiC", "space_group": "F-43m", "lattice_lengths_A": [4.35, 4.35, 4.35], "face": "(110)", "cells_in_the_ending": 1, "outer_planes_before_relaxing": "SiC, SiC at 1.5 Å", "on_the_relaxed_bare_face": "each element's outermost atom lies at a depth of 0.0 Å for C and 0.2 Å for Si", "hse06_gap_eV": 2.22, "r2scan_rvv10_gap_without_spin_orbit_coupling_eV": 1.68, "spin_orbit_coupling_included": false, "bare_ionisation_energy_eV": 6.72, "bare_electron_affinity_eV": 4.49}, "film": {"formula": "RbHgF3", "space_group": "Pm-3m", "lattice_lengths_A": [4.53, 4.53, 4.53], "face": "(110)", "cells_in_the_ending": 1, "outer_planes_before_relaxing": "F, RbHgF at 1.6 Å (the cut goes through a plane of F₂, and leaves it partly filled, with F)", "on_the_relaxed_bare_face": "each element's outermost atom lies at a depth of 0.0 Å for F, 1.0 Å for Hg and 1.2 Å for Rb", "note": "The lattice lengths are the unstrained crystal's, and the bare levels the strained film's.", "hse06_gap_eV": 2.22, "r2scan_rvv10_gap_without_spin_orbit_coupling_eV": 1.08, "spin_orbit_coupling_included": true, "bare_ionisation_energy_eV": 7.85, "bare_electron_affinity_eV": 5.62}, "fit": "1 cell of RbHgF₃(110) on 2 of SiC(110), with [001] along [001], in 26.8 Å² and 83 atoms; the film is strained by −4.0% and −4.0% in the plane and +5.0% along its normal", "values": {"valence_offset_eV": -1.4, "conduction_offset_eV": -1.4, "work_of_separation_J_per_m2": 3.51, "shortest_distance_across_A": 1.66, "interface_dipole_eV": -0.27, "alignment": "staggered (type II), with the lower conduction edge in RbHgF₃ and the higher valence edge in SiC"}, "standard_errors": {"valence_offset_eV": 0.2, "conduction_offset_eV": 0.2, "interface_dipole_eV": 0.2}, "definitions": {"valence_offset_eV": "The film's valence edge less the substrate's.", "conduction_offset_eV": "The film's conduction edge less the substrate's.", "work_of_separation_J_per_m2": "The energy to part the interface into two relaxed slabs, with the film still strained.", "shortest_distance_across_A": "The shortest distance between an atom of the substrate and one of the film.", "interface_dipole_eV": "How far joining raises the film's levels against the substrate's, from where a common vacuum level puts them.", "standard_errors": "Rough allowances for tied endings, a field in a slab, charge in r²SCAN's bands or a semimetal's gap on the k-mesh. They aren't statistical, and leave out the method's own error."}, "search": ["the learned potential PET-MAD, with D3's dispersion, relaxed 32 placings, and has a work of separation of 3.72 J/m² for this one", "SiC ends, before relaxing and in one cell of its face, in SiC, SiC at 1.5 Å", "RbHgF₃ ends, before relaxing and in one cell of its face, in F, RbHgF at 1.6 Å (the cut goes through a plane of F₂, and leaves it partly filled, with F)"], "other_endings": [], "bonding": "shortest distance across 1.66 Å (F–Si, the film's atom first); contacts within 1.17 times their covalent radii and 0.7 Å of both atoms' shortest: F–Si 7.5 per nm² at 1.66 Å, Hg–C 3.7 per nm² at 2.10 Å", "structure": {"cell_A": [[0.0, 4.35, 0.0], [-6.152, 0.0, 0.0], [0.0, 0.0, 56.0]], "symbols": "Si C Si C Si C Si C Si C Si C Si C Si C Si C Si C Si C Si C Si C Si C Si C Si C Si C Si C Si C Si C Si C Si C Si C Si C F Rb Hg F F F Rb Hg F F F Rb Hg F F F Rb Hg F F F Rb Hg F F F Rb Hg F F F Rb Hg F F", "substrate_atoms": 48, "positions_from_the_learned_potential_A": [[-1.54, 1.95, 7.78], [-3.08, 1.13, 7.55], [-3.08, 0.0, 9.01], [-1.54, 3.29, 9.05], [-1.54, 2.17, 10.62], [-3.08, 1.08, 10.6], [-3.08, 0.0, 12.14], [-1.54, 3.27, 12.14], [-1.54, 2.18, 13.68], [-3.08, 1.09, 13.68], [-3.08, 0.0, 15.21], [-1.54, 3.26, 15.21], [-1.54, 2.18, 16.75], [-3.08, 1.09, 16.75], [-3.08, 0.0, 18.29], [-1.54, 3.26, 18.29], [-1.54, 2.17, 19.83], [-3.08, 1.09, 19.82], [-3.07, 4.35, 21.36], [-1.54, 3.26, 21.34], [-1.53, 2.18, 22.93], [-3.08, 1.1, 22.88], [-3.0, 4.26, 24.32], [-1.54, 3.27, 24.36], [-4.62, 1.95, 7.78], [-0.0, 1.13, 7.55], [-0.0, 0.0, 9.01], [-4.62, 3.29, 9.05], [-4.62, 2.17, 10.62], [-0.0, 1.08, 10.6], [-0.0, 0.0, 12.14], [-4.62, 3.27, 12.14], [-4.61, 2.18, 13.68], [0.0, 1.09, 13.68], [-6.15, 0.0, 15.21], [-4.61, 3.26, 15.21], [-4.61, 2.18, 16.75], [-6.15, 1.09, 16.75], [-6.15, 0.0, 18.29], [-4.61, 3.26, 18.29], [-4.61, 2.18, 19.84], [-6.15, 1.09, 19.82], [-0.01, 4.35, 21.37], [-4.62, 3.26, 21.38], [-4.62, 2.15, 22.93], [-6.15, 1.09, 22.9], [-0.07, 4.27, 24.36], [-4.62, 3.33, 24.42], [-3.97, 2.08, 48.45], [-2.93, 4.26, 47.18], [-5.84, 2.08, 47.49], [-0.25, 4.25, 47.67], [-1.36, 2.08, 46.04], [-4.58, 2.07, 45.44], [-5.82, 4.25, 43.99], [-2.72, 2.08, 44.15], [-2.52, 4.26, 44.07], [-4.26, 2.08, 42.44], [-1.19, 2.08, 42.44], [-2.72, 4.25, 40.76], [-5.8, 2.08, 40.76], [-5.8, 4.25, 40.76], [-1.19, 2.08, 39.08], [-4.26, 2.08, 39.08], [-5.8, 4.25, 37.39], [-2.72, 2.08, 37.39], [-2.72, 4.25, 37.39], [-4.26, 2.08, 35.71], [-1.19, 2.08, 35.71], [-2.72, 4.25, 34.03], [-5.8, 2.08, 34.03], [-5.8, 4.25, 34.03], [-1.19, 2.08, 32.35], [-4.26, 2.08, 32.35], [-5.84, 4.25, 31.07], [-2.75, 2.09, 30.63], [-3.11, 4.26, 30.37], [-3.87, 2.14, 28.31], [-0.84, 2.06, 29.38], [-1.66, 4.23, 27.92], [-4.47, 2.65, 26.38], [-0.05, 0.79, 25.77], [-2.97, 0.79, 25.72]], "relaxed_positions_A": [[-1.54, 1.95, 7.78], [-3.08, 1.13, 7.55], [-3.08, 0.0, 9.01], [-1.54, 3.29, 9.05], [-1.54, 2.17, 10.62], [-3.08, 1.08, 10.6], [-3.08, 0.0, 12.14], [-1.54, 3.27, 12.14], [-1.54, 2.18, 13.68], [-3.08, 1.09, 13.68], [-3.08, 0.0, 15.21], [-1.54, 3.26, 15.21], [-1.54, 2.18, 16.75], [-3.08, 1.09, 16.75], [-3.08, 0.0, 18.29], [-1.54, 3.26, 18.29], [-1.54, 2.18, 19.83], [-3.08, 1.09, 19.83], [-3.07, 4.35, 21.36], [-1.54, 3.26, 21.35], [-1.53, 2.19, 22.93], [-3.08, 1.1, 22.9], [-3.01, 4.28, 24.34], [-1.54, 3.28, 24.38], [-4.62, 1.95, 7.78], [-0.0, 1.13, 7.55], [-0.0, 0.0, 9.01], [-4.62, 3.29, 9.05], [-4.62, 2.17, 10.62], [-0.0, 1.08, 10.6], [-0.0, 0.0, 12.14], [-4.62, 3.27, 12.14], [-4.61, 2.18, 13.68], [0.0, 1.09, 13.68], [-6.15, 0.0, 15.21], [-4.61, 3.26, 15.21], [-4.61, 2.18, 16.75], [-6.15, 1.09, 16.75], [-6.15, 0.0, 18.29], [-4.61, 3.26, 18.29], [-4.61, 2.18, 19.84], [-6.15, 1.09, 19.83], [-0.0, 4.35, 21.37], [-4.62, 3.27, 21.39], [-4.62, 2.16, 22.93], [-6.15, 1.1, 22.92], [-0.06, 4.29, 24.38], [-4.62, 3.35, 24.42], [-3.98, 2.08, 48.42], [-2.94, 4.25, 47.15], [-5.85, 2.07, 47.45], [-0.26, 4.25, 47.64], [-1.37, 2.07, 46.0], [-4.59, 2.07, 45.41], [-5.83, 4.24, 43.95], [-2.74, 2.08, 44.11], [-2.53, 4.25, 44.04], [-4.27, 2.07, 42.41], [-1.2, 2.07, 42.41], [-2.73, 4.25, 40.73], [-5.81, 2.07, 40.73], [-5.81, 4.25, 40.73], [-1.2, 2.07, 39.04], [-4.27, 2.07, 39.04], [-5.81, 4.25, 37.36], [-2.73, 2.07, 37.36], [-2.73, 4.25, 37.36], [-4.27, 2.07, 35.68], [-1.2, 2.07, 35.68], [-2.73, 4.25, 34.0], [-5.81, 2.07, 34.0], [-5.81, 4.25, 34.0], [-1.2, 2.07, 32.32], [-4.27, 2.07, 32.32], [-5.84, 4.24, 31.02], [-2.75, 2.07, 30.58], [-3.1, 4.24, 30.4], [-3.87, 2.1, 28.32], [-0.82, 2.03, 29.39], [-1.65, 4.2, 27.9], [-4.47, 2.63, 26.39], [-0.06, 0.79, 25.8], [-2.96, 0.79, 25.75]], "largest_force_eV_per_A": 0.016}, "notes_on_the_results": {"warnings": ["The slab of SiC carries a field, by which its levels are put 0.14 eV higher at the interface than in its middle. The values are less sure for that.", "The slab of RbHgF₃ carries a field, by which its levels are put 0.19 eV lower at the interface than in its middle. The values are less sure for that.", "RbHgF₃'s bare levels, and so the dipole, are those of its partly filled plane, and may be far from a real surface's. So may the line-up, where the crystals hardly bond.", "In r²SCAN's narrower gaps the two crystals' bands overlap, so charge that passes between them may make the offsets too small.", "The joined cell has rearranged, moving an atom of F in RbHgF₃ by 1.8 Å, and another search could end elsewhere.", "The crystals have begun to react or mix, and the values include that. These atoms have lost at least half of their shortest bonds to their own crystal, and are bonded to the other: 1 F of RbHgF₃ (from Hg to Si)."]}, "run_times": ["structure search with the learned potential PET-MAD and D3 (83 atoms): 261 s on 16 vCPUs (Intel Xeon).", "r²SCAN+rVV10 potentials and edges of a bulk crystal in our DFT code, 2 runs (2 to 5 atoms): 4 to 6 s each on 16 vCPUs (AMD EPYC, Intel Xeon).", "HSE06 band edges of a bulk crystal in our DFT code, 2 runs (2 to 5 atoms): 5 to 8 s each on 16 vCPUs (AMD EPYC, Intel Xeon).", "r²SCAN+rVV10 relaxation of a slab in our DFT code, 3 runs (35 to 83 atoms): 53 to 235 s each on 16 vCPUs (Intel Xeon).", "r²SCAN+rVV10 single point of a slab in our DFT code, 3 runs (35 to 83 atoms): 24 to 68 s each on 16 vCPUs (AMD EPYC)."]}